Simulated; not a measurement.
{"material": "Fm-3m ZrC(100) on R3m InSe(0001)", "family": "metals on semiconductors and insulators", "design": {"substrate": "InSe R3m", "film": "ZrC", "fit": 1}, "method": "One abrupt interface between two stoichiometric slabs in vacuum, at 0 K, with the film strained to the substrate. Each crystal was relaxed beforehand in r²SCAN+rVV10 in VASP. The learned potential PET-MAD ranked its faces and endings, and with D3 chose the arrangement, and but for a ferromagnet set the film's thinning and inner displacements and each slab's far face, which DFT holds as they are. r²SCAN+rVV10 in our DFT code (PAW, 480 eV, dipole correction) relaxed up to 6 Å on each side of the interface, and the same atoms of each slab alone, for up to three pairs of endings. The values are those of the pair with the highest work of separation less what its two cuts cost in the potential. Band edges are those of the unstrained bulk crystals in HSE06, plus any spin–orbit shift from r²SCAN in VASP, lined up by the atoms' potentials in each slab's middle, and followed to the interface along any field there.", "check_against_measurements": {"summary": "The barriers were compared with published measurements on 249 pairs, whatever face was measured and with a pair's two barriers related by its measured gap, and were 0.45 eV off for electrons and 0.53 for holes (root mean square), with the largest misses on wide gaps. Their differences between two substrates under one metal beat predicting none, though for electrons only narrowly without the gaps of over 5 eV, but those between two metals on one substrate didn't: they were 0.44 eV off against 0.38, though 70% of those measured at 0.2 eV or more had the right sign. The works were compared with those of 62 pairs, mostly from liquid drops on ceramics or glass and then raised by 28% (the median by which the solid metals' calculated surface energies exceed their liquids' measured surface tensions), and were 0.76 J/m² too high on average, most of all on nitrides, SiC and diamond, and their differences were worse than predicting none (1.04 against 0.54 J/m²). The dipole is unchecked. Where two metals' barriers were calculated to differ by 0.65 eV or more, the measured difference was typically a third of that, so a ranking of metals is the calculation's, and may not hold in real contacts. The 25 electron barriers that were calculated at 0.6 eV or less, with 1.5 eV or more for holes, were 0.5 eV too low on average. About a fifth of the library was added after this comparison: most of its magnets, ordered alloys and semimetals, every crystal of over 24 atoms, and those with Pr, Nd or a noble gas. Eleven electron barriers with those metals, seven of them Cr's, were then 0.77 eV off, or 0.43 without Cr on BN, which was 2.2 eV too low. Three more were stopped unfinished.", "properties": {"electron barrier": {"bar": "missed, with an error in a change of substrate of 0.63 eV, against a bar of 0.40 and 1.31 for predicting no change", "least_change_taken_as_resolved": "0.65 eV"}, "hole barrier": {"bar": "missed, with an error in a change of substrate of 0.80 eV, against a bar of 0.40 and 1.71 for predicting no change", "least_change_taken_as_resolved": "0.8 eV"}}, "failed": {"a barrier's change between two metals on one substrate": "an error of 0.44 eV, against a bar of 0.40 and 0.38 for predicting no change", "work of separation": "an error in a change of 1.04 J/m², against a bar of 0.45 and 0.54 for predicting no change"}}, "warnings": ["Nothing tests whether the two crystals would react, or whether this interface could be grown. Other faces, endings or oxygen contents can give very different values."], "caution": "Some of these results are doubtful; see the notes after them.", "substrate": {"formula": "InSe", "space_group": "R3m", "lattice_lengths_A": [4.022, 4.022, 25.297], "face": "(0001)", "cells_in_the_ending": 1, "outer_planes_before_relaxing": "Se, In at 1.3 Å", "hse06_gap_eV": 1.12, "spin_orbit_coupling_included": true, "bare_ionisation_energy_eV": 5.68, "bare_electron_affinity_eV": 4.55}, "film": {"formula": "ZrC", "space_group": "Fm-3m", "lattice_lengths_A": [4.705, 4.705, 4.705], "face": "(100)", "cells_in_the_ending": 1, "outer_planes_before_relaxing": "ZrC, ZrC at 2.4 Å", "bare_work_function_eV": 4.22}, "fit": "6 cells of ZrC(100) on 5 of InSe(0001), with [01-1] along [10-10], in 70.0 Å² and 120 atoms; the film is strained by +4.7% and +0.7% in the plane and −1.0% along its normal", "values": {"electron_barrier_eV": -0.22, "hole_barrier_eV": 1.34, "work_of_separation_J_per_m2": 0.56, "shortest_distance_across_A": 3.0, "interface_dipole_eV": -0.12}, "standard_errors": {"electron_barrier_eV": 0.22, "hole_barrier_eV": 0.22}, "definitions": {"electron_barrier_eV": "The substrate's conduction edge less the Fermi level.", "hole_barrier_eV": "The Fermi level less the substrate's valence edge.", "work_of_separation_J_per_m2": "The energy to part the interface into two relaxed slabs, with the film still strained.", "shortest_distance_across_A": "The shortest distance between an atom of the substrate and one of the film.", "interface_dipole_eV": "How far joining raises the film's levels against the substrate's, from where a common vacuum level puts them.", "standard_errors": "Rough allowances for tied endings, a field in a slab or charge in r²SCAN's bands. They aren't statistical, and leave out the method's own error."}, "search": ["the learned potential PET-MAD, with D3's dispersion, relaxed 32 placings, and has a work of separation of 0.66 J/m² for this one", "InSe ends, before relaxing and in one cell of its face, in Se, In at 1.3 Å", "ZrC ends, before relaxing and in one cell of its face, in ZrC, ZrC at 2.4 Å"], "other_endings": [], "bonding": "shortest distance across 3.00 Å (Zr–Se, the film's atom first); contacts within 1.17 times their covalent radii and 0.7 Å of both atoms' shortest: Zr–Se 7.1 per nm² at 3.00–3.24 Å", "structure": {"cell_A": [[0.0, 6.966, 0.0], [-10.055, -3.483, 0.0], [0.0, 0.0, 48.0]], "symbols": "Se In In Se Se In In Se Se In In Se Se In In Se Se In In Se Se In In Se Se In In Se Se In In Se Se In In Se Se In In Se Se In In Se Se In In Se Se In In Se Se In In Se Se In In Se Zr C Zr C Zr C Zr C Zr C Zr C Zr C Zr C Zr C Zr C Zr C Zr C Zr C Zr C Zr C Zr C Zr C Zr C Zr C Zr C Zr C Zr C Zr C Zr C Zr C Zr C Zr C Zr C Zr C Zr C", "substrate_atoms": 60, "positions_from_the_learned_potential_A": [[-6.03, 3.49, 6.79], [-8.04, 2.33, 8.06], [-8.04, 2.32, 10.86], [-4.02, 0.0, 12.13], [-8.04, 2.32, 15.23], [-6.03, 1.16, 16.5], [-6.03, 1.16, 19.29], [-8.04, 2.32, 20.56], [-6.03, 1.16, 23.67], [-8.05, 0.0, 24.92], [-10.03, 3.42, 27.72], [-6.04, 1.13, 29.04], [-2.01, 3.49, 6.79], [-4.02, 2.33, 8.06], [-4.02, 2.32, 10.86], [-0.0, 0.0, 12.13], [-4.02, 2.32, 15.23], [-2.01, 1.16, 16.5], [-2.01, 1.16, 19.29], [-4.02, 2.32, 20.56], [-2.01, 1.16, 23.67], [-4.02, 0.0, 24.93], [-6.01, 3.42, 27.7], [-1.96, 1.13, 29.04], [-4.02, 0.01, 6.79], [-6.03, -1.15, 8.06], [-6.03, -1.16, 10.86], [-2.01, 3.48, 12.13], [-6.03, -1.16, 15.23], [-4.02, 4.64, 16.5], [-4.02, 4.64, 19.29], [-6.03, -1.16, 20.56], [-4.02, 4.64, 23.67], [-6.03, 3.48, 24.91], [-8.02, -0.06, 27.72], [-4.0, 4.58, 29.0], [-8.04, 0.01, 6.79], [-10.05, -1.15, 8.06], [-0.0, 2.32, 10.86], [-6.03, 3.48, 12.13], [-0.0, 2.32, 15.23], [-8.04, -2.32, 16.5], [-8.04, -2.32, 19.29], [0.0, 2.32, 20.56], [-8.04, -2.32, 23.67], [-10.05, -3.48, 24.92], [-1.98, 3.42, 27.7], [-7.99, -2.37, 29.01], [-10.05, -3.48, 6.79], [-2.01, 5.81, 8.06], [-2.01, 5.81, 10.86], [-8.04, 0.0, 12.13], [-2.01, 5.81, 15.23], [-10.06, 1.16, 16.5], [0.0, 4.64, 19.29], [-2.01, 5.81, 20.56], [-0.0, 4.64, 23.67], [-2.02, 3.48, 24.92], [-4.0, -0.05, 27.75], [-0.01, 4.59, 29.01], [-0.65, 4.63, 41.14], [-2.32, -0.6, 41.21], [-2.32, -0.59, 38.88], [-0.65, 4.63, 38.92], [-0.64, 4.63, 36.58], [-2.32, -0.59, 36.58], [-2.32, -0.6, 34.27], [-0.64, 4.63, 34.24], [-0.65, 4.64, 31.98], [-2.32, -0.61, 31.99], [-0.65, 1.15, 41.14], [-2.32, 2.89, 41.21], [-2.32, 2.89, 38.88], [-0.65, 1.15, 38.92], [-0.64, 1.15, 36.58], [-2.32, 2.89, 36.58], [-2.32, 2.9, 34.27], [-0.65, 1.15, 34.23], [-0.66, 1.15, 32.0], [-2.32, 2.9, 31.99], [-4.0, 4.63, 41.14], [-5.67, -0.6, 41.21], [-5.67, -0.59, 38.88], [-4.0, 4.63, 38.92], [-4.0, 4.63, 36.58], [-5.67, -0.59, 36.58], [-5.67, -0.6, 34.27], [-4.0, 4.63, 34.25], [-4.0, 4.63, 31.98], [-5.67, -0.61, 31.99], [-4.0, 1.15, 41.14], [-5.67, 2.89, 41.21], [-5.67, 2.89, 38.88], [-4.0, 1.15, 38.92], [-4.0, 1.15, 36.58], [-5.67, 2.89, 36.58], [-5.68, 2.9, 34.27], [-4.0, 1.15, 34.23], [-4.0, 1.15, 32.02], [-5.67, 2.9, 31.99], [-7.35, -2.34, 41.14], [-9.02, -0.6, 41.21], [-9.02, -0.59, 38.88], [-7.35, -2.34, 38.92], [-7.35, -2.34, 36.58], [-9.02, -0.59, 36.58], [-9.03, -0.59, 34.27], [-7.35, -2.34, 34.24], [-7.36, -2.33, 31.98], [-9.02, -0.6, 31.98], [-7.35, 1.15, 41.14], [-9.02, 2.89, 41.21], [-9.02, 2.89, 38.88], [-7.35, 1.15, 38.92], [-7.35, 1.15, 36.58], [-9.02, 2.89, 36.58], [-9.02, 2.89, 34.27], [-7.35, 1.15, 34.24], [-7.35, 1.15, 32.0], [-9.03, 2.89, 31.98]], "relaxed_positions_A": [[-6.03, 3.49, 6.79], [-8.04, 2.33, 8.06], [-8.04, 2.32, 10.86], [-4.02, 0.0, 12.13], [-8.04, 2.32, 15.23], [-6.03, 1.16, 16.5], [-6.03, 1.16, 19.29], [-8.04, 2.32, 20.56], [-6.03, 1.16, 23.67], [-8.05, 0.0, 24.93], [-10.06, 3.42, 27.73], [-6.04, 1.13, 29.05], [-2.01, 3.49, 6.79], [-4.02, 2.33, 8.06], [-4.02, 2.32, 10.86], [0.0, 0.0, 12.13], [-4.02, 2.32, 15.23], [-2.01, 1.16, 16.5], [-2.01, 1.16, 19.29], [-4.02, 2.32, 20.56], [-2.01, 1.16, 23.67], [-4.02, 0.0, 24.94], [-6.03, 3.41, 27.71], [-1.98, 1.13, 29.05], [-4.02, 0.01, 6.79], [-6.03, -1.15, 8.06], [-6.03, -1.16, 10.86], [-2.01, 3.48, 12.13], [-6.03, -1.16, 15.23], [-4.02, 4.64, 16.5], [-4.02, 4.64, 19.29], [-6.03, -1.16, 20.56], [-4.02, 4.64, 23.67], [-6.03, 3.48, 24.93], [-8.01, -0.06, 27.73], [-4.01, 4.58, 28.98], [-8.04, 0.01, 6.79], [-10.05, -1.15, 8.06], [0.0, 2.32, 10.86], [-6.03, 3.48, 12.13], [0.0, 2.32, 15.23], [-8.04, -2.32, 16.5], [-8.04, -2.32, 19.29], [0.0, 2.32, 20.56], [-8.04, -2.32, 23.67], [-10.05, -3.48, 24.93], [-1.98, 3.41, 27.71], [-8.01, -2.37, 29.0], [-10.05, -3.48, 6.79], [-2.01, 5.81, 8.06], [-2.01, 5.81, 10.86], [-8.04, 0.0, 12.13], [-2.01, 5.81, 15.23], [-10.06, 1.16, 16.5], [0.0, 4.64, 19.29], [-2.01, 5.81, 20.56], [0.0, 4.64, 23.67], [-2.01, 3.48, 24.93], [-4.01, -0.05, 27.75], [-0.0, 4.59, 29.0], [-0.65, 4.63, 41.14], [-2.32, -0.6, 41.21], [-2.32, -0.59, 38.88], [-0.65, 4.63, 38.91], [-0.65, 4.63, 36.58], [-2.32, -0.59, 36.58], [-2.32, -0.6, 34.26], [-0.65, 4.63, 34.24], [-0.64, 4.64, 31.99], [-2.32, -0.61, 31.98], [-0.65, 1.15, 41.14], [-2.32, 2.89, 41.21], [-2.32, 2.89, 38.88], [-0.65, 1.15, 38.91], [-0.65, 1.15, 36.58], [-2.32, 2.89, 36.58], [-2.32, 2.9, 34.26], [-0.65, 1.15, 34.23], [-0.66, 1.15, 32.0], [-2.32, 2.9, 31.98], [-4.0, 4.63, 41.14], [-5.67, -0.6, 41.21], [-5.67, -0.59, 38.88], [-4.0, 4.63, 38.91], [-4.0, 4.63, 36.58], [-5.67, -0.59, 36.58], [-5.67, -0.6, 34.26], [-4.0, 4.63, 34.25], [-4.0, 4.63, 31.99], [-5.67, -0.6, 31.98], [-4.0, 1.15, 41.14], [-5.67, 2.89, 41.21], [-5.67, 2.89, 38.88], [-4.0, 1.15, 38.91], [-4.0, 1.15, 36.58], [-5.67, 2.89, 36.58], [-5.67, 2.9, 34.26], [-4.0, 1.15, 34.23], [-4.0, 1.15, 32.02], [-5.67, 2.9, 31.98], [-7.35, -2.33, 41.14], [-9.03, -0.6, 41.21], [-9.03, -0.59, 38.88], [-7.35, -2.34, 38.91], [-7.35, -2.33, 36.58], [-9.03, -0.59, 36.58], [-9.03, -0.59, 34.26], [-7.35, -2.33, 34.24], [-7.36, -2.33, 31.99], [-9.02, -0.6, 31.97], [-7.35, 1.15, 41.14], [-9.03, 2.89, 41.21], [-9.03, 2.89, 38.88], [-7.35, 1.15, 38.91], [-7.35, 1.15, 36.58], [-9.03, 2.89, 36.58], [-9.02, 2.89, 34.26], [-7.35, 1.15, 34.23], [-7.34, 1.15, 32.0], [-9.02, 2.89, 31.97]], "largest_force_eV_per_A": 0.031}, "notes_on_the_results": {"known_limit": "Against measurements of liquid metals on crystals with a gap, this method's works of separation did worse than predicting no change. They are those of ideal, clean faces, and can be many times the measured ones, above all on diamond, SiC and nitrides. Our DFT code often warns that a k-mesh, which is shifted off Γ, lacks the crystal's symmetry. For 107 bulk crystals with that warning, the HSE06 gaps were within 0.1 eV of VASP's. Its effect on the slabs is untested. ", "warnings": ["The Fermi level has reached r²SCAN's own conduction band, whose carriers hold it back, so the barriers are less sure. The edges are read just behind the relaxed atoms.", "A negative barrier's size isn't reliable, since the edges were corrected after the charge had settled, and the k-mesh misses the band's extremum. It means that there is little or no barrier, and that the other is about the gap."]}, "run_times": ["structure search with the learned potential PET-MAD and D3 (120 atoms): 93 s on 16 vCPUs (Intel Xeon).", "r²SCAN+rVV10 potentials and edges of a bulk crystal in our DFT code (4 atoms): 8 s on 16 vCPUs (Intel Xeon).", "HSE06 band edges of a bulk crystal in our DFT code (4 atoms): 13 s on 16 vCPUs (AMD EPYC).", "r²SCAN+rVV10 relaxation of a slab in our DFT code, 3 runs (60 to 120 atoms): 60 to 264 s each on 16 vCPUs (Intel Xeon).", "r²SCAN+rVV10 single point of a slab in our DFT code, 3 runs (60 to 120 atoms): 22 to 726 s each on 16 vCPUs (AMD EPYC, Intel Xeon)."]}